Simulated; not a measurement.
{"formula": "Ba3InRhO6", "space_group": "R-3c", "property": "infrared spectrum", "method": {"name": "r²SCAN, from the harmonic vibrations at Γ and the Born charges", "program": "dft", "known_error": "In our tests of r²SCAN on 200 measured infrared and Raman lines of 41 crystals, half of the frequencies were within 1.6% and nine in ten within 7%, soft ones worst, but no intensity was compared with a measurement."}, "notes": ["By symmetry, the optical modes are 4A1g + 10Eg, seen in Raman spectra alone; 6A2u + 11Eu, seen in infrared spectra alone; and 5A1u + 6A2g, seen in neither.", "Only a few kinds of bond are examined in naming a mode's motion, so it may also stretch others.", "The lines are at their harmonic, transverse frequencies. Stability away from Γ wasn't calculated. Intensities are areas, averaged over directions and for a mole of the formula as it's written. A relative one has the largest as 100, and is null where symmetry forbids the line. Brackets give the direction of the field that is absorbed. Only the main shares of the kinetic energy are given.", "The remaining notes are on the crystal's structure and ground state.", "The gap of an oxide of Zn, Cd, In or tetravalent Sn in r²SCAN is often half the real one."], "caution": "Some of these results are doubtful; see the notes after them.", "structure": {"cell": {"a": 10.16, "c": 11.635}, "sites": [["Ba", "18e", 0.3678, 0, 0.25], ["In", "6a", 0, 0, 0.25], ["Rh", "6b", 0, 0, 0], ["O", "36f", 0.018, 0.1647, 0.3843]], "relaxed_in": "r²SCAN", "starting_structure": "a guess, made by putting other elements into another crystal's structure, and relaxing or resizing it with learned potentials"}, "values": {"infrared_active_lines": 17, "strongest_line_cm-1": 428, "its_intensity_km_per_mol": 1657, "total_intensity_km_per_mol": 6578, "highest_polar_longitudinal_frequency_cm-1": 564, "lines": [{"frequency_cm-1": 85, "symmetry": "Eg", "relative_intensity": null, "raman_active": true, "kinetic_energy": "Ba 93%"}, {"frequency_cm-1": 87, "symmetry": "A2g", "relative_intensity": null, "raman_active": false, "kinetic_energy": "Ba 98%"}, {"frequency_cm-1": 91, "symmetry": "A2u (∥ c)", "relative_intensity": 2, "raman_active": false, "kinetic_energy": "Ba 83%"}, {"frequency_cm-1": 91, "symmetry": "Eu (⊥ c)", "relative_intensity": 0, "raman_active": false, "kinetic_energy": "Ba 99%"}, {"frequency_cm-1": 91, "symmetry": "A1g", "relative_intensity": null, "raman_active": true, "kinetic_energy": "Ba 99%"}, {"frequency_cm-1": 99, "symmetry": "Eg", "relative_intensity": null, "raman_active": true, "kinetic_energy": "Ba 58%, In 36%"}, {"frequency_cm-1": 101, "symmetry": "A2u (∥ c)", "relative_intensity": 5, "raman_active": false, "kinetic_energy": "Ba 59%, In 18%, Rh 16%"}, {"frequency_cm-1": 125, "symmetry": "A2g", "relative_intensity": null, "raman_active": false, "kinetic_energy": "Ba 84%"}, {"frequency_cm-1": 125, "symmetry": "Eu (⊥ c)", "relative_intensity": 0, "raman_active": false, "kinetic_energy": "Ba 79%"}, {"frequency_cm-1": 129, "symmetry": "Eg", "relative_intensity": null, "raman_active": true, "kinetic_energy": "Ba 83%, In 15%"}, {"frequency_cm-1": 135, "symmetry": "A1u", "relative_intensity": null, "raman_active": false, "kinetic_energy": "Ba 98%"}, {"frequency_cm-1": 146, "symmetry": "Eu (⊥ c)", "relative_intensity": 39, "raman_active": false, "kinetic_energy": "Ba 42%, In 34%"}, {"frequency_cm-1": 152, "symmetry": "Eu (⊥ c)", "relative_intensity": 2, "raman_active": false, "kinetic_energy": "Rh 56%, O 22%"}, {"frequency_cm-1": 160, "symmetry": "Eg", "relative_intensity": null, "raman_active": true, "kinetic_energy": "Ba 64%, In 26%"}, {"frequency_cm-1": 165, "symmetry": "Eu (⊥ c)", "relative_intensity": 30, "raman_active": false, "kinetic_energy": "Rh 42%, In 36%"}, {"frequency_cm-1": 190, "symmetry": "A2g", "relative_intensity": null, "raman_active": false, "kinetic_energy": "In 71%"}, {"frequency_cm-1": 211, "symmetry": "A2g", "relative_intensity": null, "raman_active": false, "kinetic_energy": "O 97%"}, {"frequency_cm-1": 211, "symmetry": "A1g", "relative_intensity": null, "raman_active": true, "kinetic_energy": "O 99%"}, {"frequency_cm-1": 223, "symmetry": "A1u", "relative_intensity": null, "raman_active": false, "kinetic_energy": "Rh 70%, O 28%"}, {"frequency_cm-1": 250, "symmetry": "Eg", "relative_intensity": null, "raman_active": true, "kinetic_energy": "O 99%", "motion": "stretches In–O"}, {"frequency_cm-1": 251, "symmetry": "A2u (∥ c)", "relative_intensity": 46, "raman_active": false, "kinetic_energy": "In 47%, O 31%, Rh 21%"}, {"frequency_cm-1": 264, "symmetry": "A2u (∥ c)", "relative_intensity": 4, "raman_active": false, "kinetic_energy": "O 93%"}, {"frequency_cm-1": 274, "symmetry": "A1u", "relative_intensity": null, "raman_active": false, "kinetic_energy": "O 99%"}, {"frequency_cm-1": 279, "symmetry": "Eg", "relative_intensity": null, "raman_active": true, "kinetic_energy": "O 86%"}, {"frequency_cm-1": 309, "symmetry": "Eu (⊥ c)", "relative_intensity": 4, "raman_active": false, "kinetic_energy": "O 98%"}, {"frequency_cm-1": 349, "symmetry": "Eu (⊥ c)", "relative_intensity": 25, "raman_active": false, "kinetic_energy": "O 88%"}, {"frequency_cm-1": 352, "symmetry": "Eg", "relative_intensity": null, "raman_active": true, "kinetic_energy": "O 97%"}, {"frequency_cm-1": 367, "symmetry": "Eg", "relative_intensity": null, "raman_active": true, "kinetic_energy": "O 99%"}, {"frequency_cm-1": 373, "symmetry": "Eu (⊥ c)", "relative_intensity": 19, "raman_active": false, "kinetic_energy": "O 90%"}, {"frequency_cm-1": 386, "symmetry": "Eu (⊥ c)", "relative_intensity": 8, "raman_active": false, "kinetic_energy": "O 97%", "motion": "stretches In–O"}, {"frequency_cm-1": 394, "symmetry": "A2g", "relative_intensity": null, "raman_active": false, "kinetic_energy": "O 87%", "motion": "stretches In–O"}, {"frequency_cm-1": 428, "symmetry": "A2u (∥ c)", "relative_intensity": 100, "raman_active": false, "kinetic_energy": "O 58%, Rh 41%", "motion": "stretches Rh–O"}, {"frequency_cm-1": 444, "symmetry": "A2u (∥ c)", "relative_intensity": 0, "raman_active": false, "kinetic_energy": "O 95%", "motion": "stretches In–O and Rh–O"}, {"frequency_cm-1": 445, "symmetry": "A1g", "relative_intensity": null, "raman_active": true, "kinetic_energy": "O 100%", "motion": "stretches In–O"}, {"frequency_cm-1": 452, "symmetry": "Eu (⊥ c)", "relative_intensity": 30, "raman_active": false, "kinetic_energy": "O 77%, Rh 23%", "motion": "stretches Rh–O"}, {"frequency_cm-1": 461, "symmetry": "A1u", "relative_intensity": null, "raman_active": false, "kinetic_energy": "O 76%, Rh 24%", "motion": "stretches Rh–O"}, {"frequency_cm-1": 487, "symmetry": "Eg", "relative_intensity": null, "raman_active": true, "kinetic_energy": "O 100%", "motion": "stretches Rh–O"}, {"frequency_cm-1": 491, "symmetry": "Eu (⊥ c)", "relative_intensity": 84, "raman_active": false, "kinetic_energy": "O 85%", "motion": "stretches Rh–O"}, {"frequency_cm-1": 503, "symmetry": "A1u", "relative_intensity": null, "raman_active": false, "kinetic_energy": "O 96%", "motion": "stretches In–O"}, {"frequency_cm-1": 509, "symmetry": "Eg", "relative_intensity": null, "raman_active": true, "kinetic_energy": "O 100%", "motion": "stretches Rh–O"}, {"frequency_cm-1": 520, "symmetry": "A2g", "relative_intensity": null, "raman_active": false, "kinetic_energy": "O 100%", "motion": "stretches Rh–O"}, {"frequency_cm-1": 546, "symmetry": "A1g", "relative_intensity": null, "raman_active": true, "kinetic_energy": "O 100%", "motion": "stretches Rh–O"}]}, "ground_state": {"method": "r²SCAN", "program": "dft", "energy_above_hull_meV_per_atom": 0, "magnetic_order": "none"}, "notes_on_the_results": {"notes": ["The second strongest line, at 491 cm⁻¹, is 84% as strong as the strongest, so a small error could make them change places.", "The Born charges, as means over directions and each element's atoms, are 2.89 for Ba, 2.98 for In, 1.62 for Rh and −2.21 for O. A line's dipole needn't follow from the mean Born charges, since their principal values run from 2.31 to 3.38 for Ba, from 2.10 to 4.73 for In, from 1.17 to 2.51 for Rh and from −2.93 to −1.64 for O."]}, "run_times": {"this_property": ["r²SCAN DFPT Γ-point phonons, permittivity and Born charges with their ground state (22 atoms, 54 k-points, further k-points of its own for the field's response): 50 s on 16 vCPUs (AMD EPYC)."]}}